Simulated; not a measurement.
{"formula": "Mg3Pt2Ge2", "space_group": "Pbcm", "property": "orbital make-up of the electronic states", "method": {"name": "r²SCAN, with Löwdin's projections of the states", "program": "our DFT code", "known_error": "In our tests on 61 crystals, our DFT code and VASP agreed within 0.05 eV on a centre and 1 point on a share nine times in ten, but another choice of orbitals often changes a share by 10 to 60% of itself, and typically moves a centre by 0.1 eV, or by 0.3 for an early metal's d and 0.7 for a metal's p."}, "notes": ["Our DFT code projects the states on free atoms' orbitals, made orthogonal by Löwdin's method, and our own script averages over energy, so counts and shares are approximate.", "A shell's centre is the mean energy of the middle 80% of its filled states, over all its element's atoms, and its marks are the means around their 10% and 90% points. Its count includes its share of the bonds, so a formally empty shell has one too.", "Energies are from the Fermi level, and states are counted down to −12 eV, or −17 for Ge 4s and Ge 4p. A shell may have gaps between its marks, so its centre is a mean and needn't be a level. Weight in a distant band can pull a mark far out, and the centre too.", "Densities of states are of both spins, and are converged to about 5%, except beside narrow peaks and in dips. Those at the Fermi level are averaged over about 0.1 eV, so beside a steep edge they take in its tail.", "These states are calculated without spin–orbit coupling, which would split Pt 5d."], "caution": "Some of these results are doubtful; see the notes after them.", "values": {"filled_shells": {"Pt 5d": {"electrons_per_atom": 9.2, "centre_eV": -4.24, "lower_mark_eV": -6.0, "upper_mark_eV": -2.5}, "Ge 4s": {"electrons_per_atom": 1.6, "centre_eV": -9.37, "lower_mark_eV": -11.2, "upper_mark_eV": -3.3}, "Ge 4p": {"electrons_per_atom": 3.6, "centre_eV": -3.81, "lower_mark_eV": -6.6, "upper_mark_eV": -1.0}}, "states_at_the_fermi_level_per_eV_per_atom": 0.22, "mean_states_per_eV_per_atom_in_ranges_from_the_fermi_level": {"−1.5 to 0 eV": 0.23, "−0.3 to 0 eV": 0.27, "0 to 0.3 eV": 0.27, "0 to 1.5 eV": 0.33}, "shares_at_the_fermi_level_percent": {"Ge 4p": 37, "Pt 5d": 16, "Ge 4s": 4, "the rest": 42}, "states_at_the_fermi_level_per_eV_per_atom_of_its_element": {"Pt 5d": 0.13, "Ge 4s": 0.03, "Ge 4p": 0.29}}, "structure": {"cell": {"a": 5.228, "b": 7.399, "c": 12.895}, "sites": [["Mg", "4d", 0.1179, 0.2498, 0.25], ["Mg", "8e", 0.3596, 0.6109, 0.598], ["Pt", "8e", 0.1373, 0.544, 0.095], ["Ge", "4c", 0.1679, 0.25, 0], ["Ge", "4d", 0.3984, 0.5975, 0.25]], "relaxed_in": "r²SCAN", "starting_structure": "a guess, made by putting other elements into another crystal's structure, and relaxing or resizing it with learned potentials"}, "ground_state": {"method": "r²SCAN", "program": "our DFT code", "energy_above_hull_meV_per_atom": 0, "magnetic_order": "none"}, "notes_on_the_results": {"notes": ["Within 1.5 eV of the Fermi level the density of states, per eV and atom and averaged over about 0.1 eV, is highest (0.40) at +1.40 eV. Within 1.5 eV of the Fermi level it is lowest (0.19) at −1.20 eV.", "The rest of the states lies in shells that aren't named, such as most elements' outer s, or in no orbital, as between the atoms. At the Fermi level it is so large that the named shells are a poor description. Most metals' empty p shells aren't projected on, so their neighbours' counts and shares take in part of that weight."]}, "run_times": {"this_property": ["Our DFT code, r²SCAN single point with density of states (28 atoms, 105 k-points, 585-point k-mesh for the density of states): 2.1 min on 16 vCPUs (Intel Xeon)."]}}